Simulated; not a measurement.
{"formula": "Fr2MgFe(CN)6", "space_group": "Fm-3m", "property": "orbital make-up of the electronic states", "method": {"name": "r²SCAN, with Löwdin's projections of the states", "program": "our DFT code", "known_error": "In our tests on 61 crystals, our DFT code and VASP agreed within 0.05 eV on a centre and 1 point on a share nine times in ten, but another choice of orbitals often changes a share by 10 to 60% of itself, and typically moves a centre by 0.1 eV, or by 0.3 for an early metal's d and 0.7 for a metal's p."}, "notes": ["Our DFT code projects the states on free atoms' orbitals, made orthogonal by Löwdin's method, and our own script averages over energy, so counts and shares are approximate.", "A shell's centre is the mean energy of the middle 80% of its filled states, over all its element's atoms, and its marks are the means around their 10% and 90% points. Its count includes its share of the bonds, so a formally empty shell has one too.", "What a shell has below the lowest energy that is counted, as in the 2s bands of N, O and F, is left out, so its count can be short.", "Energies are from the valence-band top, and states are counted down to −12 eV. A shell may have gaps between its marks, so its centre is a mean and needn't be a level. Weight in a distant band can pull a mark far out, and the centre too.", "The shares of the highest filled and the lowest empty state are means over any states that are degenerate with them. Those within 0.3 eV can differ, since a flatter band nearby can outweigh that state.", "The rest of the states lies in shells that aren't named, such as most elements' outer s, or in no orbital, as between the atoms. Most metals' empty p shells aren't projected on, so their neighbours' counts and shares take in part of that weight.", "The values leave out spin–orbit coupling.", "The remaining notes are on the crystal's structure and ground state.", "Nearly all the compounds of Fr from which the hull is built are copies of like elements' compounds, so a missing competing phase is likelier than usual.", "The gap in r²SCAN is typically 20 to 30% too narrow, by our tests."], "structure": {"cell": {"a": 10.409}, "sites": [["Fr", "8c", 0.25, 0.25, 0.25], ["Mg", "4a", 0, 0, 0], ["Fe", "4b", 0.5, 0.5, 0.5], ["C", "24e", 0.3193, 0, 0], ["N", "24e", 0.2071, 0, 0]], "relaxed_in": "r²SCAN", "starting_structure": "a guess, made by putting other elements into another crystal's structure, with its cell estimated from like compounds, by learned potentials and a fit to DFT's volumes"}, "values": {"filled_shells": {"Fe 3d": {"electrons_per_atom": 6.8, "centre_eV": -1.42, "lower_mark_eV": -5.1, "upper_mark_eV": -0.1}, "C 2p": {"electrons_per_atom": 2.5, "centre_eV": -3.93, "lower_mark_eV": -6.9, "upper_mark_eV": -2.4}, "N 2p": {"electrons_per_atom": 3.8, "centre_eV": -3.64, "lower_mark_eV": -6.4, "upper_mark_eV": -1.7}}, "shares_within_0.3_eV_of_the_valence_band_top_percent": {"Fe 3d": 73, "N 2p": 25, "the rest": 1}, "shares_within_0.3_eV_of_the_conduction_band_bottom_percent": {"Fe 3d": 30, "C 2p": 25, "N 2p": 15, "the rest": 30}, "shares_of_the_highest_filled_state_percent": {"Fe 3d": 74, "N 2p": 25, "the rest": 1}, "shares_of_the_lowest_empty_state_percent": {"C 2p": 44, "N 2p": 26, "Fe 3d": 18, "the rest": 12}}, "ground_state": {"method": "r²SCAN", "program": "our DFT code", "energy_above_hull_meV_per_atom": 0, "magnetic_order": "none"}, "run_times": {"this_property": ["Our DFT code, r²SCAN single point with density of states (16 atoms, 4×4×4 k-mesh, 9×9×9 k-mesh for the density of states): 16 s on 16 vCPUs (Intel Xeon)."]}}